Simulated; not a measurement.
{"property": "nucleation of a metal on a surface: a small cluster, flat against heaped", "metal": "Nb", "atoms": 6, "substrate": "bare GaN(10-10)", "series": ["Nb clusters on bare GaN(10-10), by the number of atoms", "Clusters of 6 atoms on bare GaN(10-10), by the metal", "Clusters of 6 Nb atoms, by the substrate"], "slab": "The slab was cut from the bulk crystal, with 4 bilayers and a bare, relaxed back. The lowest 2 are held. Its cell has 96 atoms.", "method": "Plane-wave PAW DFT, with a dipole correction, a 2×2 k-mesh and 0.03 eV of Gaussian smearing, from which the energies are extrapolated to none. r²SCAN+rVV10 (cutoff 510 eV) chose the structures. PBEsol (510 eV) and rev-vdW-DF2 (510 eV) relaxed those again wherever they give a value, with no wider search. All are on r²SCAN+rVV10's lattice. HSE06+D3(BJ) (510 eV) gives single points on r²SCAN+rVV10's structures. In the DFT code each final energy had a search for lower electronic states with collinear spins, which doesn't try every magnetic order. There is no spin–orbit, zero-point or thermal term, and no vibrations were calculated. The free atom is in each method's lowest state, which needn't be the real atom's.", "search": "The learned potentials PET-MAD-S v1.6.0 and PET-OMat-S v1.0.0 (with D3) and a third one relaxed 490 random, grown and altered starts, and any that split or came within 4.3 Å of its periodic image was dropped. r²SCAN+rVV10 at 450 eV on a 1×1 k-mesh shifted off Γ began to relax 25 of their low structures, and went on with 6, of which 3 had the full settings. A potential also chose some of the relaxations' steps, but every structure here ends on DFT's own forces (at most 0.06 eV/Å, or 0.08 in the other relaxed methods).", "definitions": "A cluster is heaped if an atom sits on top of others, or stands over 1.2 Å above one and clearly further from the slab, so an upright one counts. Any other is called flat, and can be tilted, puckered or even three-dimensional. Either may be a saddle. One under which a bond of the slab has parted counts apart, as reacted. Reactions, alloying and defects weren't searched for. But for their difference, the energies are of the lower of flat and heaped, and a positive binding is a gain.", "known_errors": "This method missed our own marks against measurements. In r²SCAN+rVV10, dimers' binding on metals had a median error of 47% (0.09 eV; always guessing the measured median gives 34%), too strong in 6 of 14, with the right sign in 10 of 11 changes over 0.1 eV. Lone atoms' binding, nearly all on metals, had a median error of 26% (0.53 eV; always guessing the measured median gives 15%), too strong in 21 of 26, with the right sign in 48 of 62 changes over 0.1 eV. Whether the flat cluster of six is the lower gave the observed wetting in 50 of 59 pairs, and wrongly said 'wets' in 9 and 'does not wet' in 0, while guessing that metals alone are wetted gets 50. No nitride, silica or passivated face was among these. A search of twice the effort from another seed, on 25 random pairs of this sort, ended over 0.1 eV lower for 8 of 129 structures and as much higher for 1 (by at most 1.2 eV, or 11% of that one's binding against free atoms). It found 6 forms that the first hadn't, and missed 3. With a denser mesh (and a metal one layer thicker) or a wider sheet, the binding per atom of 12 clusters of four against free atoms moved by at most 0.09 eV (2%). Heaped less flat moved by at most 0.11 eV (10% of its mean size), but for one case whose new search missed the lowest heap, by 2.0 eV.", "doubts": ["Some of these results are doubtful; see the notes after them."], "note": "Its flat form's atoms differ in height by 1.2 Å, so that form isn't a level layer.", "energies_eV": {"heaped less flat, for the whole cluster (positive if flat is lower)": {"r²SCAN+rVV10": 0.61, "PBEsol": 0.61, "rev-vdW-DF2": 0.61, "HSE06+D3(BJ)": 0.52}, "binding per atom, against lone adatoms": {"r²SCAN+rVV10": 0.59, "PBEsol": 0.72, "rev-vdW-DF2": 0.49, "HSE06+D3(BJ)": 0.67}, "binding of the last atom, against a lone adatom": {"r²SCAN+rVV10": 0.75, "PBEsol": 1.13, "rev-vdW-DF2": 0.73}, "energy per atom over the bulk metal": {"r²SCAN+rVV10": 1.41, "PBEsol": 1.54, "rev-vdW-DF2": 1.39}, "binding per atom, against free atoms": {"r²SCAN+rVV10": 5.35, "PBEsol": 6.17, "rev-vdW-DF2": 5.96, "HSE06+D3(BJ)": 5.34}, "binding against two clusters, of 4 and 2 atoms": {"r²SCAN+rVV10": 1.55, "PBEsol": 1.83, "rev-vdW-DF2": 1.44, "HSE06+D3(BJ)": 1.49}, "binding against two clusters, of 3 and 3 atoms": {"r²SCAN+rVV10": 1.49, "PBEsol": 1.7, "rev-vdW-DF2": 1.49}}, "agreement_on_the_sign": {"heaped less flat, for the whole cluster (positive if flat is lower)": "all 4 methods agree", "binding per atom, against lone adatoms": "all 4 methods agree"}, "reacted_over_the_lowest_intact_in_r²SCAN+rVV10_eV": -3.54, "structures_in_r²SCAN+rVV10": {"surface_cell_ang": [[10.85, 0.0], [-4.94, 9.09]], "flat": {"shape": "three-dimensional", "raised_atoms": 0, "distances_between_neighbours_ang": [2.32, 2.55, 2.55, 2.61, 2.65, 2.69, 2.8, 2.88, 2.93], "each_atom's_nearest_in_the_slab_ang": ["Ga 2.75", "Ga 2.77", "N 2.06", "N 1.92", "N 1.96", "N 1.92"], "heights_over_the_clean_slab's_highest_atom_but_H_ang": [2.88, 2.88, 1.91, 1.79, 1.88, 1.67], "largest_move_of_a_slab_atom_but_H_ang": 0.6, "bader_charge_e": 2.7, "atoms'_Hirshfeld_moments_muB": [0.1, 0.1, 1.0, 0.0, 0.5, 0.2], "moment_of_the_cell_muB": 2.0, "work_function_eV": 3.33, "binding_within_the_cluster_lifted_off_and_frozen_eV": 16.96, "binding_of_that_frozen_cluster_to_the_slab_eV": 15.11, "distance_to_its_periodic_image_ang": 5.4, "atoms_from_its_middle_ang": ["Nb 1.16 0.18 0.71", "Nb -1.13 -0.19 0.71", "Nb 0.18 -2.34 -0.26", "Nb 2.64 -1.67 -0.38", "Nb -0.21 2.40 -0.29", "Nb -2.64 1.63 -0.50"], "nearest_slab_atoms_ang": ["N 2.75 -1.85 -2.29", "N -2.51 1.16 -2.36", "N 0.27 2.61 -2.17", "N 0.01 -3.35 -2.05", "Ga 1.30 0.77 -1.98", "Ga -1.50 -0.57 -2.00", "Ga 3.75 -3.71 -1.91", "Ga -3.95 3.92 -1.89", "Ga 1.03 -2.08 -3.14", "Ga -1.41 2.54 -3.15", "Ga -4.29 0.96 -3.09", "Ga 3.91 -0.51 -3.08"]}, "heaped": {"shape": "three-dimensional", "raised_atoms": 1, "distances_between_neighbours_ang": [2.29, 2.53, 2.54, 2.69, 2.7, 2.72, 2.74, 2.8, 2.82, 3.39], "each_atom's_nearest_in_the_slab_ang": ["N 1.97", "N 2.05", "N 2.15", "N 2.01", "Ga 2.71", "Ga 3.40"], "heights_over_the_clean_slab's_highest_atom_but_H_ang": [1.86, 2.04, 1.82, 1.84, 2.56, 3.29], "largest_move_of_a_slab_atom_but_H_ang": 0.66, "bader_charge_e": 2.47, "atoms'_Hirshfeld_moments_muB": [0.1, 0.2, 1.0, 0.0, 0.1, 0.0], "moment_of_the_cell_muB": 2.0, "highest_filled_and_lowest_empty_level_on_the_mesh_from_the_vacuum_eV": [-3.65, -3.14], "binding_within_the_cluster_lifted_off_and_frozen_eV": 18.1, "binding_of_that_frozen_cluster_to_the_slab_eV": 13.37, "distance_to_its_periodic_image_ang": 5.8, "atoms_from_its_middle_ang": ["Nb -0.40 2.34 -0.38", "Nb -2.35 0.71 -0.20", "Nb -0.74 -2.26 -0.41", "Nb 1.72 -1.66 -0.39", "Nb 1.85 0.93 0.32", "Nb -0.08 -0.07 1.05"], "nearest_slab_atoms_ang": ["N -0.25 2.38 -2.34", "N 2.23 -2.08 -2.29", "N -2.96 0.94 -2.13", "N -0.57 -3.55 -2.12", "Ga -2.02 -0.83 -2.30", "Ga 0.80 0.62 -2.15", "Ga 0.56 -2.28 -3.18", "Ga 3.21 -3.89 -1.88", "Ga -1.97 2.26 -3.16", "Ga 3.36 2.28 -2.16", "N -0.35 -0.57 -3.23", "Ga 3.38 -0.75 -3.11", "Ga 0.89 3.77 -3.09"]}, "reacted": {"shape": "three-dimensional", "distances_between_neighbours_ang": [2.59, 2.61, 2.64, 2.65, 2.85, 2.94, 2.98, 3.13, 3.2, 3.28], "each_atom's_nearest_in_the_slab_ang": ["N 1.98, N 2.02, N 2.12", "N 1.88, N 1.98, N 2.05", "N 2.03", "Ga 2.81, Ga 2.95", "Ga 2.55, Ga 2.82", "N 1.90"], "heights_over_the_clean_slab's_highest_atom_but_H_ang": [0.09, 0.14, 1.85, 2.54, 2.54, 1.7], "slab_bonds_parted": {"Ga–Ga": 8, "Ga–N": 6}, "largest_move_of_a_slab_atom_but_H_ang": 3.3, "bader_charge_e": 5.06, "atoms'_Hirshfeld_moments_muB": [0.0, 0.0, 0.6, -0.6, -0.1, 0.2], "moment_of_the_cell_muB": 0.0, "highest_filled_and_lowest_empty_level_on_the_mesh_from_the_vacuum_eV": [-3.85, -3.43], "distance_to_its_periodic_image_ang": 4.7, "atoms_from_its_middle_ang": ["Nb 0.29 -0.71 -1.39", "Nb 3.05 0.76 -1.33", "Nb -1.10 1.25 0.37", "Nb -0.59 -1.19 1.06", "Nb 1.79 -0.12 1.07", "Nb -3.44 0.00 0.22"], "nearest_slab_atoms_ang": ["N 2.24 2.45 -1.51", "N -3.34 -0.48 -1.61", "N 2.08 -0.52 -2.49", "N -0.59 1.06 -1.59", "N -0.72 -2.14 -2.40", "N 4.83 0.96 -2.33", "Ga 1.75 -2.56 0.32", "Ga 4.35 -1.14 0.48", "Ga -2.27 -2.28 -1.10", "Ga -4.78 2.26 -1.17", "Ga -2.05 3.71 -1.14", "Ga -2.31 0.91 -2.50", "Ga 0.56 2.41 -2.41", "Ga -5.08 -0.70 -2.40", "Ga -1.02 -1.48 -4.21", "N 4.69 -2.01 -1.42", "Ga 3.44 3.82 -2.24", "Ga 3.00 -2.30 -2.36", "Ga 0.23 -3.88 -2.26", "N 1.95 -3.55 -1.34", "Ga 1.76 0.09 -4.30", "Ga 4.56 1.61 -4.17"]}}, "states_in_HSE06+D3(BJ)": {"flat": {"moment_of_the_cell_muB": 2.0, "highest_filled_and_lowest_empty_level_on_the_mesh_from_the_vacuum_eV": [-3.24, -3.06]}, "heaped": {"moment_of_the_cell_muB": 2.0, "highest_filled_and_lowest_empty_level_on_the_mesh_from_the_vacuum_eV": [-3.72, -2.86]}, "clean slab": {"band_edges_from_the_vacuum_on_a_2x2_mesh_through_Gamma_eV": [-6.27, -3.46]}, "D3's_part_of_heaped_less_flat_which_can_jump_with_coordination_eV": 0.04}, "lone_adatom": {"binding_against_the_free_atom_eV": {"r²SCAN+rVV10": 4.76, "PBEsol": 5.44, "rev-vdW-DF2": 5.47, "HSE06+D3(BJ)": 4.67}, "in_r²SCAN+rVV10": {"each_atom's_nearest_in_the_slab_ang": ["N 1.93, N 1.94"], "heights_over_the_clean_slab's_highest_atom_but_H_ang": [1.26], "largest_move_of_a_slab_atom_but_H_ang": 0.72, "bader_charge_e": 1.48, "atoms'_Hirshfeld_moments_muB": [0.9], "moment_of_the_cell_muB": 1.0, "highest_filled_and_lowest_empty_level_on_the_mesh_from_the_vacuum_eV": [-4.5, -3.52]}}, "free_atom's_unpaired_electrons": {"r²SCAN+rVV10": 5.0, "PBEsol": 5.0, "rev-vdW-DF2": 5.0, "HSE06+D3(BJ)": 5.0}, "bulk_metal_cohesive_energy_eV": {"r²SCAN+rVV10": 6.76, "PBEsol": 7.7, "rev-vdW-DF2": 7.34}, "clean_slab_in_r²SCAN+rVV10": {"band_edges_from_the_vacuum_on_a_2x2_mesh_through_Gamma_eV": [-5.87, -3.91]}, "other_runs": "Those of the lone adatom, the clean slab and the other references are in this pair's record of two atoms, and each smaller cluster's in its own.", "notes_on_the_results": {"doubts": ["The lone adatom is only metastable. A separate search found one that stretches or opens a bond of the surface, and is more strongly bound by 1.34 eV in r²SCAN+rVV10 (22% of its binding).", "With 5 and 6 Nb a learned potential gave a lower structure that came too near its periodic image, such as an endless chain, so a larger cell may hold a lower and longer shape.", "With 2 and 6 Nb a reacted structure lies lower in r²SCAN+rVV10, so the intact ones that the energies use are only metastable.", "The program questioned the state or energy of the heaped cluster of 5 in r²SCAN+rVV10 (unconfirmed_state), the flat cluster in r²SCAN+rVV10 (reoriented_spins), the flat cluster in HSE06+D3(BJ) (changed_filling), the free atom in PBEsol (fractionally_occupied_shell) and the free atom in rev-vdW-DF2 (fractionally_occupied_shell)."]}, "run_times": ["relaxations with a learned potential, and not DFT, 5 runs (102 atoms): 2 to 18 s each on one shared H100.", "search for a cluster's structures on the learned potential PET-MAD-S v1.6.0 (102 atoms): 533 s on 8 vCPUs (AMD EPYC).", "search for a cluster's structures on the learned potential PET-OMat-S v1.0.0 (102 atoms): 481 s on 8 vCPUs (AMD EPYC).", "r²SCAN+rVV10 points of a first look at a cluster, in the DFT code, 13 runs (102 atoms): 15 to 28 s each on one H100.", "r²SCAN+rVV10 points of a first look at a cluster (first steps chosen on PET-MAD-S v1.6.0, corrected to them), in the DFT code, 7 runs (102 atoms): 24 to 29 s each on one H100.", "r²SCAN+rVV10 points of a first look at a cluster (first steps chosen on PET-OMat-S v1.0.0, corrected to them), in the DFT code, 5 runs (102 atoms): 24 to 30 s each on one H100.", "r²SCAN+rVV10 points that relax a cluster, in the DFT code (102 atoms): 15 s on one H100.", "r²SCAN+rVV10 points that relax a cluster (first steps chosen on PET-OMat-S v1.0.0, corrected to them), in the DFT code, 3 runs (102 atoms): 28 to 59 s each on one H100.", "r²SCAN+rVV10 points that relax a cluster (first steps chosen on PET-MAD-S v1.6.0, corrected to them), in the DFT code, 2 runs (102 atoms): 28 to 62 s each on one H100.", "r²SCAN+rVV10 points that relax a cluster, with the search for lower states, in the DFT code (102 atoms): 57 s on one H100.", "r²SCAN+rVV10 points that relax a cluster, with the search for lower states (first steps chosen on PET-MAD-S v1.6.0, corrected to them), in the DFT code, 2 runs (102 atoms): 55 to 69 s each on one H100.", "PBEsol points that relax a cluster, with the search for lower states, in the DFT code (102 atoms): 43 s on one H100.", "rev-vdW-DF2 points that relax a cluster, with the search for lower states, in the DFT code (102 atoms): 42 s on one H100.", "HSE06+D3(BJ) single point of a cluster on its slab, with the search for lower states, in the DFT code, 2 runs (102 atoms): 80 to 165 s each on one H100.", "r²SCAN+rVV10 single points of a cluster lifted off its slab, with the search for lower states, in the DFT code, 2 runs (6 atoms): 24 to 30 s each on one H100.", "PBEsol points that relax a cluster, with the search for lower states (first steps chosen on PET-MAD-S v1.6.0, corrected to them), in the DFT code (102 atoms): 32 s on one H100.", "rev-vdW-DF2 points that relax a cluster, with the search for lower states (first steps chosen on PET-MAD-S v1.6.0, corrected to them), in the DFT code (102 atoms): 54 s on one H100."]}